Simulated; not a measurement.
{"material": "I4₁md NbAs(001) on R3m Sb₂TeSe₂(0001)", "family": "metals on semiconductors and insulators", "design": {"substrate": "Sb2TeSe2", "film": "NbAs", "fit": 1}, "method": "One abrupt interface between two stoichiometric slabs in vacuum, at 0 K, with the film strained to the substrate. The bulk runs that line the slabs up are on that build too, but HSE06's edges are from an earlier one, and keep the places that they have there against the middle of r²SCAN+rVV10's gap. Indices are on the axes of each space group's standard setting. Each crystal was relaxed beforehand in r²SCAN+rVV10 in VASP. The learned potential PET-MAD ranked its faces and endings, and with D3 chose the arrangement, and but for magnetic metals and some other magnets set the film's thinning and inner displacements and each slab's far face, which DFT holds as they are. On earlier builds of our DFT code (PAW, 480 eV, dipole correction), r²SCAN+rVV10 first relaxed up to 6 Å on each side of the interface, and the same atoms of each slab alone, for up to three pairs of endings. The reported pair is the one that then had the highest work of separation less the cost of its two cuts, which is the potential's less what the bare slabs gain in DFT. The (001) of NbAs is cut with its metal outermost. Wherever its bare slab's outer plane isn't yet wholly of As, the method starts that slab again with its outer bilayer slid and turned over, so that each Nb lies over an atom of As in the next bilayer, and each As over one of Nb. The film is then joined to the substrate again. PET-MAD, with D3, tries 48 placings of the two relaxed slabs as rigid bodies, and r²SCAN+rVV10 relaxes the best. That cell ends 0.17 J/m² above the first, so the first is reported. In the reported joined cell, NbAs's outer plane is still wholly of Nb. The other bare slab is the search's own, and may not be its lowest. Band edges are those of the unstrained bulk crystals in HSE06, plus any spin–orbit shift, lined up by the atoms' potentials in each slab's middle, and followed to the interface along any field there. The spin–orbit shifts of Sb₂TeSe₂ are HSE06's own, on that build. They're how far the whole zone's edges move, against the mean potential, when the coupling is turned on. A bare slab's levels follow its field only until a band edge reaches the Fermi level, but the dipole follows it all the way, as the joined cell's levels do.", "check_against_measurements": {"summary": "The barriers were compared with published measurements on 249 pairs, whatever face was measured and with a pair's two barriers related by its measured gap, and were 0.45 eV off for electrons and 0.53 for holes (root mean square), with the largest misses on wide gaps. Their differences between two substrates under one metal beat predicting none, though for electrons only narrowly without the gaps of over 5 eV, but those between two metals on one substrate didn't: they were 0.44 eV off against 0.38, though 70% of those measured at 0.2 eV or more had the right sign. The works were compared with those of 62 pairs, mostly from liquid drops on ceramics or glass and then raised by 28% (the median by which the solid metals' calculated surface energies exceed their liquids' measured surface tensions), and were 0.76 J/m² too high on average, most of all on nitrides, SiC and diamond, and their differences were worse than predicting none (1.04 against 0.54 J/m²). The dipole is unchecked. Where two metals' barriers were calculated to differ by 0.65 eV or more, the measured difference was typically a third of that, so a ranking of metals is the calculation's, and may not hold in real contacts. The 25 electron barriers that were calculated at 0.6 eV or less, with 1.5 eV or more for holes, were 0.5 eV too low on average. About a fifth of the library was added after this comparison: most of its magnets, ordered alloys and semimetals, every crystal of over 24 atoms, and those with Pr, Nd or a noble gas. Eleven electron barriers with those metals, seven of them Cr's, were then 0.77 eV off, or 0.43 without Cr on BN, which was 2.2 eV too low. Three more were stopped unfinished.", "properties": {"electron barrier": {"bar": "missed, with an error in a change of substrate of 0.63 eV, against a bar of 0.40 and 1.31 for predicting no change", "least_change_taken_as_resolved": "0.65 eV"}, "hole barrier": {"bar": "missed, with an error in a change of substrate of 0.80 eV, against a bar of 0.40 and 1.71 for predicting no change", "least_change_taken_as_resolved": "0.8 eV"}}, "failed": {"a barrier's change between two metals on one substrate": "an error of 0.44 eV, against a bar of 0.40 and 0.38 for predicting no change", "work of separation": "an error in a change of 1.04 J/m², against a bar of 0.45 and 0.54 for predicting no change"}}, "known_limit": "Against measurements of liquid metals on crystals with a gap, this method's works of separation did worse than predicting no change. They are those of ideal, clean faces, and can be many times the measured ones, above all on diamond, SiC and nitrides. Our DFT code often warns that a k-mesh, which is shifted off Γ, lacks the crystal's symmetry. For 107 bulk crystals with that warning, the HSE06 gaps were within 0.1 eV of VASP's. Its effect on the slabs is untested.", "warnings": ["Nothing tests how far the two crystals would react in time, or whether this interface could be grown. Other faces, endings or oxygen contents can give very different values."], "caution": "Some of these results are doubtful; see the notes after them.", "substrate": {"formula": "Sb2TeSe2", "space_group": "R3m", "lattice_lengths_A": [4.113, 4.113, 29.757], "face": "(0001)", "cells_in_the_ending": 1, "outer_planes_before_relaxing": "Te, Sb at 1.8 Å", "on_the_relaxed_bare_face": "each element's outermost atom lies at a depth of 0.0 Å for Te, 1.8 Å for Sb and 3.6 Å for Se", "hse06_gap_eV": 0.33, "r2scan_rvv10_gap_without_spin_orbit_coupling_eV": 0.57, "spin_orbit_coupling_included": true, "bare_ionisation_energy_eV": null, "bare_electron_affinity_eV": null}, "film": {"formula": "NbAs", "space_group": "I4_1md", "lattice_lengths_A": [3.454, 3.454, 11.718], "face": "(001)", "cells_in_the_ending": 1, "outer_planes_before_relaxing": "Nb, As at 1.0 Å, Nb at 2.9 Å", "on_the_relaxed_bare_face": "each element's outermost atom lies at a depth of 0.0 Å for As and 1.0 Å for Nb", "note": "The lattice lengths are the unstrained crystal's, and the bare levels the strained film's.", "bare_work_function_eV": 4.49}, "fit": "6 cells of NbAs(001) on 5 of Sb₂TeSe₂(0001), with [100] along [10-10], in 73.3 Å² and 123 atoms; the film is strained by +3.1% and −0.7% in the plane and −1.0% along its normal", "values": {"electron_barrier_eV": null, "hole_barrier_eV": null, "work_of_separation_J_per_m2": 0.57, "shortest_distance_across_A": 2.85, "interface_dipole_eV": null}, "standard_errors": {"electron_barrier_eV": null, "hole_barrier_eV": null, "interface_dipole_eV": null}, "definitions": {"electron_barrier_eV": "The substrate's conduction edge less the Fermi level.", "hole_barrier_eV": "The Fermi level less the substrate's valence edge.", "work_of_separation_J_per_m2": "The energy to part the interface into two relaxed slabs, with the film still strained.", "shortest_distance_across_A": "The shortest distance between an atom of the substrate and one of the film.", "interface_dipole_eV": "How far joining raises the film's levels against the substrate's, from where a common vacuum level puts them.", "standard_errors": "Rough allowances for tied endings, a field in a slab, charge in r²SCAN's bands or a semimetal's gap on the k-mesh. They aren't statistical, and leave out the method's own error."}, "search": ["the learned potential PET-MAD, with D3's dispersion, relaxed 32 placings, and has a work of separation of 2.32 J/m² for this one, against its own bare slabs", "Sb₂TeSe₂ ends, before relaxing and in one cell of its face, in Te, Sb at 1.8 Å", "NbAs ends, before relaxing and in one cell of its face, in Nb, As at 1.0 Å, Nb at 2.9 Å"], "other_endings": [], "bonding": "shortest distance across 2.85 Å (Nb–Te, the film's atom first); contacts within 1.17 times their covalent radii and 0.7 Å of both atoms' shortest: Nb–Te 19.1 per nm² at 2.85–3.09 Å, As–Te 2.7 per nm² at 2.93–2.98 Å", "structure": {"cell_A": [[0.0, 7.125, 0.0], [-10.284, -3.562, 0.0], [0.0, 0.0, 53.76]], "symbols": "Se Sb Se Sb Te Se Sb Se Sb Te Se Sb Se Sb Te Se Sb Se Sb Te Se Sb Se Sb Te Se Sb Se Sb Te Se Sb Se Sb Te Se Sb Se Sb Te Se Sb Se Sb Te Se Sb Se Sb Te Se Sb Se Sb Te Se Sb Se Sb Te Se Sb Se Sb Te Se Sb Se Sb Te Se Sb Se Sb Te As Nb As Nb As Nb As Nb As Nb As Nb As Nb As Nb As Nb As Nb As Nb As Nb As Nb As Nb As Nb As Nb As Nb As Nb As Nb As Nb As Nb As Nb As Nb As Nb", "substrate_atoms": 75, "positions_from_the_learned_potential_A": [[-8.22, 2.37, 7.1], [-6.17, 3.56, 8.59], [-6.16, 1.19, 10.42], [-8.23, 2.37, 12.27], [-8.23, 0.0, 14.04], [-6.17, 1.19, 17.03], [-8.23, 2.37, 18.54], [-8.23, 0.0, 20.34], [-6.17, 1.19, 22.19], [-8.23, 2.37, 23.96], [-8.23, 0.0, 26.95], [-6.17, 1.19, 28.45], [-8.23, 2.34, 30.15], [-4.69, 0.41, 32.14], [-5.85, -0.35, 35.17], [-4.11, 2.37, 7.1], [-2.05, 3.56, 8.59], [-2.05, 1.19, 10.42], [-4.11, 2.37, 12.27], [-4.11, 0.0, 14.04], [-2.06, 1.19, 17.03], [-4.11, 2.37, 18.54], [-4.11, 0.0, 20.34], [-2.06, 1.19, 22.19], [-4.11, 2.37, 23.96], [-4.11, 0.0, 26.95], [-2.06, 1.19, 28.45], [-4.09, 2.38, 30.25], [-9.76, 3.59, 33.06], [-1.52, -0.34, 34.95], [-6.17, -1.19, 7.1], [-4.11, -0.0, 8.59], [-4.11, 4.75, 10.42], [-6.17, -1.19, 12.27], [-6.17, 3.56, 14.04], [-4.11, 4.75, 17.03], [-6.17, -1.19, 18.54], [-6.17, 3.56, 20.34], [-4.11, 4.75, 22.19], [-6.17, -1.19, 23.96], [-6.17, 3.56, 26.95], [-4.11, 4.75, 28.45], [-6.14, -0.99, 30.42], [-1.46, 3.81, 31.82], [-3.87, 3.22, 34.87], [-10.28, -1.19, 7.1], [-8.22, -0.0, 8.59], [-8.22, -2.37, 10.42], [-10.28, -1.19, 12.27], [-10.28, 3.56, 14.04], [-8.23, -2.37, 17.03], [-0.0, 2.37, 18.54], [-10.28, -3.56, 20.34], [-8.23, -2.37, 22.19], [-10.28, -1.19, 23.96], [-10.28, -3.56, 26.95], [-8.23, -2.37, 28.45], [-0.1, 2.28, 30.15], [-5.78, 3.09, 32.69], [-7.69, 3.27, 34.92], [-2.05, 5.94, 7.1], [-10.28, 3.56, 8.59], [-10.28, 1.19, 10.42], [-2.06, 5.94, 12.27], [-2.06, 3.56, 14.04], [-10.28, 1.19, 17.03], [-2.06, 5.94, 18.54], [-2.06, 3.56, 20.34], [-10.28, 1.19, 22.19], [-2.06, 5.94, 23.96], [-2.06, 3.56, 26.95], [-0.0, 4.75, 28.45], [-2.02, 5.88, 30.3], [-9.01, 0.93, 32.38], [-9.8, -0.28, 35.2], [-2.68, 5.01, 46.66], [-0.96, 3.23, 45.74], [-0.96, 5.02, 43.76], [-2.67, 3.24, 42.82], [-0.96, 3.24, 40.85], [-2.68, 5.02, 39.87], [-2.7, -0.33, 37.94], [-4.47, 5.04, 37.08], [-2.68, 1.45, 46.66], [-0.96, -0.33, 45.74], [-0.96, 1.45, 43.76], [-2.67, -0.33, 42.82], [-0.98, -0.33, 40.85], [-2.68, 1.46, 39.86], [-2.69, 3.24, 37.92], [-4.46, 1.43, 37.07], [-6.11, -2.11, 46.66], [-4.39, 3.23, 45.74], [-4.39, 5.02, 43.76], [-6.1, 3.24, 42.82], [-4.38, 3.24, 40.85], [-6.11, 4.98, 39.91], [-6.1, -0.32, 38.13], [-7.8, -1.92, 36.99], [-6.11, 1.45, 46.66], [-4.39, -0.33, 45.74], [-4.39, 1.45, 43.76], [-6.1, -0.33, 42.82], [-4.39, -0.33, 40.85], [-6.11, 1.49, 39.91], [-6.15, 3.23, 37.93], [-7.82, 1.28, 36.97], [-9.54, -2.11, 46.66], [-7.82, 3.23, 45.74], [-7.82, -2.11, 43.76], [-9.53, 3.24, 42.82], [-7.82, 3.24, 40.87], [-9.53, -2.14, 39.92], [-9.53, -0.33, 38.15], [-0.91, 1.48, 37.11], [-9.54, 1.45, 46.66], [-7.82, -0.33, 45.74], [-7.82, 1.45, 43.76], [-9.53, -0.33, 42.82], [-7.82, -0.32, 40.87], [-9.53, 1.5, 39.91], [-9.48, 3.24, 37.92], [-0.9, 5.0, 37.12]], "relaxed_positions_A": [[-8.22, 2.37, 7.1], [-6.17, 3.56, 8.59], [-6.16, 1.19, 10.42], [-8.23, 2.37, 12.27], [-8.23, 0.0, 14.04], [-6.17, 1.19, 17.03], [-8.23, 2.37, 18.54], [-8.23, 0.0, 20.34], [-6.17, 1.19, 22.19], [-8.23, 2.37, 23.96], [-8.23, 0.0, 26.95], [-6.17, 1.19, 28.45], [-8.21, 2.38, 30.16], [-4.69, 0.39, 32.07], [-5.88, -0.32, 35.16], [-4.11, 2.37, 7.1], [-2.05, 3.56, 8.59], [-2.05, 1.19, 10.42], [-4.11, 2.37, 12.27], [-4.11, 0.0, 14.04], [-2.06, 1.19, 17.03], [-4.11, 2.37, 18.54], [-4.11, 0.0, 20.34], [-2.06, 1.19, 22.19], [-4.11, 2.37, 23.96], [-4.11, 0.0, 26.95], [-2.06, 1.19, 28.45], [-4.05, 2.36, 30.31], [-9.77, 3.59, 33.07], [-1.6, -0.38, 34.9], [-6.17, -1.19, 7.1], [-4.11, -0.0, 8.59], [-4.11, 4.75, 10.42], [-6.17, -1.19, 12.27], [-6.17, 3.56, 14.04], [-4.11, 4.75, 17.03], [-6.17, -1.19, 18.54], [-6.17, 3.56, 20.34], [-4.11, 4.75, 22.19], [-6.17, -1.19, 23.96], [-6.17, 3.56, 26.95], [-4.11, 4.75, 28.45], [-6.19, -0.99, 30.46], [-1.44, 3.81, 31.82], [-3.79, 3.22, 34.83], [-10.28, -1.19, 7.1], [-8.22, -0.0, 8.59], [-8.22, -2.37, 10.42], [-10.28, -1.19, 12.27], [-10.28, 3.56, 14.04], [-8.23, -2.37, 17.03], [0.0, 2.37, 18.54], [-10.28, -3.56, 20.34], [-8.23, -2.37, 22.19], [-10.28, -1.19, 23.96], [-10.28, -3.56, 26.95], [-8.23, -2.37, 28.45], [-0.07, 2.31, 30.14], [-5.76, 3.09, 32.68], [-7.69, 3.27, 34.91], [-2.05, 5.94, 7.1], [-10.28, 3.56, 8.59], [-10.28, 1.19, 10.42], [-2.06, 5.94, 12.27], [-2.06, 3.56, 14.04], [-10.28, 1.19, 17.03], [-2.06, 5.94, 18.54], [-2.06, 3.56, 20.34], [-10.28, 1.19, 22.19], [-2.06, 5.94, 23.96], [-2.06, 3.56, 26.95], [0.0, 4.75, 28.45], [-1.98, 5.91, 30.36], [-8.99, 0.93, 32.38], [-9.74, -0.28, 35.22], [-2.69, 5.01, 46.7], [-0.97, 3.24, 45.78], [-0.97, 5.02, 43.8], [-2.69, 3.24, 42.85], [-0.97, 3.24, 40.88], [-2.69, 5.01, 39.9], [-2.71, -0.33, 37.97], [-4.43, 5.06, 37.04], [-2.69, 1.45, 46.7], [-0.97, -0.33, 45.78], [-0.97, 1.45, 43.8], [-2.69, -0.33, 42.85], [-0.99, -0.33, 40.88], [-2.69, 1.46, 39.91], [-2.7, 3.24, 37.96], [-4.42, 1.41, 37.04], [-6.12, -2.11, 46.7], [-4.4, 3.24, 45.78], [-4.4, 5.02, 43.8], [-6.11, 3.24, 42.85], [-4.39, 3.24, 40.88], [-6.11, 4.99, 39.92], [-6.09, -0.32, 38.13], [-7.8, -1.89, 36.97], [-6.12, 1.45, 46.7], [-4.4, -0.33, 45.78], [-4.4, 1.45, 43.8], [-6.11, -0.33, 42.85], [-4.4, -0.33, 40.89], [-6.11, 1.49, 39.92], [-6.13, 3.23, 37.91], [-7.83, 1.25, 36.96], [-9.55, -2.11, 46.7], [-7.83, 3.24, 45.78], [-7.83, -2.11, 43.8], [-9.54, 3.24, 42.85], [-7.82, 3.24, 40.89], [-9.54, -2.15, 39.93], [-9.56, -0.34, 38.15], [-0.98, 1.49, 37.08], [-9.55, 1.45, 46.7], [-7.83, -0.33, 45.78], [-7.83, 1.45, 43.8], [-9.54, -0.33, 42.85], [-7.83, -0.33, 40.9], [-9.54, 1.5, 39.92], [-9.5, 3.25, 37.9], [-0.95, 4.98, 37.11]], "largest_force_eV_per_A": 0.042}, "notes_on_the_results": {"warnings": ["The slab of Sb₂TeSe₂ carries a field. The values are less sure for that.", "In the slab of Sb₂TeSe₂, the elements' potentials have shifted from the bulk's by amounts that differ by 0.32 eV, and their mean places its edges.", "Alone, the slab of Sb₂TeSe₂ has states deep in its gap, as a face that isn't fully reconstructed does. Its bare levels, the dipole and the work may therefore be far from a real surface's, and so may the line-up where the crystals hardly bond.", "Spin–orbit coupling may close or invert Sb₂TeSe₂'s gap, so its edges may be out by a few tenths of an eV.", "The joined cell has rearranged, moving an atom of Te in Sb₂TeSe₂ by 2.1 Å, and another search could end elsewhere.", "The crystals have begun to react or mix, and the values include that. These atoms have lost at least half of their shortest bonds to their own crystal, and are bonded to the other: 3 Te of Sb₂TeSe₂ (from Sb to Nb) and 1 Te of Sb₂TeSe₂ (from Sb to As).", "Alone, the slab of NbAs has rearranged, moving an atom of Nb by 2.1 Å. Its bare levels are that slab's, and the work is measured against it.", "The new slab is one more start, and not a search of the face's reconstructions, and the second joined cell is one more placing. A lower joined cell would have a higher work, and could have another line-up and dipole. The comparison with measurements had each search's own bare slabs and joined cell, so it doesn't test a work that is found this way.", "The comparison with measurements had no search of the whole zone, and took every spin–orbit shift from r²SCAN, so it doesn't test how the edges of Sb₂TeSe₂ are found here."], "why_null": "Values of bare_ionisation_energy_eV, bare_electron_affinity_eV, electron_barrier_eV, hole_barrier_eV and interface_dipole_eV that aren't known to be sound are left out."}, "run_times": ["structure search with the learned potential PET-MAD and D3 (123 atoms): 285 s on 16 vCPUs (AMD EPYC).", "r²SCAN+rVV10 potentials and edges of a bulk crystal in our DFT code (5 atoms): 6 s on 16 vCPUs (AMD EPYC).", "HSE06 band edges of a bulk crystal in our DFT code (5 atoms): 21 s on 16 vCPUs (Intel Xeon).", "r²SCAN+rVV10 relaxation of a slab in our DFT code, 3 runs (48 to 123 atoms): 158 to 705 s each on 16 vCPUs (AMD EPYC).", "r²SCAN+rVV10 single point of a slab in our DFT code, 3 runs (48 to 123 atoms): 53 to 455 s each on 16 vCPUs (AMD EPYC, Intel Xeon).", "r²SCAN+rVV10 single point of a slab in our DFT code, 3 runs (75 to 123 atoms): 194 to 756 s each on 16 vCPUs (AMD EPYC, Intel Xeon).", "r²SCAN+rVV10 single point of a slab in our DFT code, 2 runs (48 atoms): 70 to 139 s each on 8 vCPUs (AMD EPYC, Intel Xeon).", "potentials and band edges of a bulk crystal in our DFT code, in r²SCAN+rVV10 (5 atoms): 7 s on 16 vCPUs (AMD EPYC).", "r²SCAN+rVV10 relaxation of a slab in our DFT code (48 atoms): 67 s on 8 vCPUs (AMD EPYC).", "search of a film's placings with the learned potential PET-MAD and D3 (123 atoms): 59 s on 16 vCPUs (AMD EPYC).", "r²SCAN+rVV10 relaxation of a slab in our DFT code (123 atoms): 751 s on 16 vCPUs (Intel Xeon).", "HSE06 band edges of Sb₂TeSe₂, at listed points and over the zone, in our DFT code (5 atoms): 22 s on 16 vCPUs (Intel Xeon).", "HSE06 band edges of Sb₂TeSe₂ over the zone, without and with spin–orbit coupling, each started from r²SCAN, in our DFT code (5 atoms): 251 s on 16 vCPUs (Intel Xeon)."]}